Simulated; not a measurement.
{"formula": "Ir2In9", "space_group": "P2_1/c", "property": "Bader charges", "method": {"name": "r²SCAN, with Bader's analysis of the density", "program": "our DFT code", "known_error": "In our tests on over 100 crystals, our DFT code's and VASP's mean charges of an element differed by 0.01 e in the median, and by about 0.3 e at most, in perchlorates, where our DFT code's match a calculation with all the electrons."}, "notes": ["Sites are numbered by element in the order of the structure's list, and are given only where an element's atoms differ by 0.05 e or more.", "A Bader charge is not an oxidation state: in a salt it's usually smaller, and in an alloy it also counts how the atoms share the space.", "Our own script averages the atoms' charges, and gives any maximum of the density on a bond between two like atoms of a non-metal or metalloid to those atoms.", "Electrons between the atoms, as in an electride, count as an atom's unless the density has a maximum there.", "The values leave out spin–orbit coupling."], "values": {"mean_charges_e": {"Ir": -1.3, "In": 0.29}, "charges_of_unlike_sites_e": {"In1": 0.4, "In2": 0.32, "In3": 0.25, "In4": 0.2, "In5": 0.33}, "mean_basin_volumes_Å3": {"Ir": 23.4, "In": 21.6}}, "structure": {"cell": {"a": 7.029, "b": 7.041, "c": 9.765, "beta": 93.33}, "sites": [["Ir", "4e", 0.2614, 0.1233, 0.8335], ["In", "2a", 0, 0, 0], ["In", "4e", 0.0932, 0.7121, 0.2294], ["In", "4e", 0.2079, 0.1121, 0.546], ["In", "4e", 0.3942, 0.6951, 0.497], ["In", "4e", 0.4051, 0.0237, 0.2701]], "relaxed_in": "r²SCAN", "starting_structure": "a guess, made by putting other elements into another crystal's structure, and relaxing or resizing it with learned potentials"}, "ground_state": {"method": "r²SCAN", "program": "our DFT code", "energy_above_hull_meV_per_atom": 0, "magnetic_order": "none"}, "run_times": {"this_property": ["Our DFT code, r²SCAN single point with Bader charges (22 atoms, 200 k-points): 80 s on 16 vCPUs (Intel Xeon)."]}}